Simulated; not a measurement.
{"property": "segregation of a dopant, solute or vacancy to a planar fault", "host": "ZrN", "host_structure": "rock-salt", "fault": "coherent twin boundary through the cations on (1 1 1)", "guest": "Cr on a site of Zr", "series": ["Guests on sites of Zr at the coherent twin boundary through the cations on (1 1 1) in rock-salt ZrN"], "definition": "A segregation energy is that of the cell with the guest at a site, less that with it at the reference, 8.0 Å from the fault's middle. A negative one means that the fault binds the guest. The crystal is mirrored across the boundary.", "method": "r²SCAN, with plane waves and PAW, in a fixed periodic cell of 252 sites, in which the faults lie 19 Å apart and the guest 9.7 Å from its images. The learned potential PET-MAD, which knows no charge, relaxed 12 starts, with the guest or its neighbours pushed off each site. r²SCAN relaxed every atom, from each ideal site and from a form off it, keeping each start's symmetry. The plane waves faded out smoothly about a cutoff of 510 eV, with Gaussian smearing of 0.2 eV, and energies are taken to zero width. It was relaxed on 3×3×1 k-points, and its energy is on 8×8×2. The DFT code's search for lower electronic states ran on each final structure, on the coarser mesh, and included magnetic ones. PBEsol and RPBE repeated the main sites as single points on r²SCAN's structures, at 480 and 480 eV. The structures were scaled by 0.993 for PBEsol and 1.007 for RPBE, which brings the pure host to that functional's own volume. There is no spin–orbit coupling, and no vibration or temperature. Neighbours are listed out to 2.80 Å, or to 1.22 times the nearest one's distance if that is more. The guest was also pushed 0.3 Å and relaxed again, at the twin's own site along the normal and both ways in the plane, and at the farthest site along the normal.", "known_errors": "These segregation energies haven't been checked against measurements. Wider or longer cells, or denser k-meshes, moved the energies of ten substitutional solutes in nonmagnetic elemental metals by 0.005 eV (5%) on average, and at most by 0.02. Larger cells weren't tried in compounds. A search with three times the starts and no symmetry changed one of 13 cases drawn at random, none of them an interstitial, by over 0.01 eV. That was Ni in TiN, by 0.06, which can leave its site in several directions. A metal's expansion is an estimate, corrected by the finer mesh's stress and a guessed stiffness, and can differ by 0.05 Å from its relaxed structure's.", "segregation_energy_on_the_site_nearest_the_fault's_middle_eV": {"r2SCAN": 0.498, "PBEsol": 0.369, "RPBE": 0.285}, "agreement": "The methods agree on the sign. They span 0.213, or 55% of their mean size.", "lowest_site_near_the_fault": {"height_ang": -2.68, "segregation_energy_eV": {"r2SCAN": -0.07, "PBEsol": -0.021, "RPBE": -0.034}}, "sites": [{"height_ang": 0.0, "segregation_energy_eV": {"r2SCAN": 0.498, "PBEsol": 0.369, "RPBE": 0.285}, "r2SCAN": {"without_the_guest": {"neighbours_ang": "6 N at 2.339", "bader_charge_e": 1.74}, "neighbours_ang": "4 N at 2.182, 2 N at 2.738", "move_off_the_site_ang": 0.41, "bader_charge_e": 1.08, "moment_muB": 2.86, "segregation_on_the_coarser_mesh_eV": 0.405}}, {"height_ang": -2.68, "segregation_energy_eV": {"r2SCAN": -0.07, "PBEsol": -0.021, "RPBE": -0.034}, "r2SCAN": {"without_the_guest": {"neighbours_ang": "3 N at 2.266, 3 N at 2.285", "bader_charge_e": 2.06}, "neighbours_ang": "3 N at 2.180, 3 N at 2.202", "move_off_the_site_ang": 0.02, "bader_charge_e": 1.53, "moment_muB": 2.61, "segregation_on_the_coarser_mesh_eV": -0.056}}, {"height_ang": -5.34, "segregation_energy_eV": {"r2SCAN": 0.001}, "r2SCAN": {"without_the_guest": {"neighbours_ang": "3 N at 2.289, 3 N at 2.311", "bader_charge_e": 1.95}, "neighbours_ang": "3 N at 2.196, 3 N at 2.209", "move_off_the_site_ang": 0.02, "bader_charge_e": 1.51, "moment_muB": 2.59, "segregation_on_the_coarser_mesh_eV": -0.028}}, {"height_ang": -7.97, "role": "the reference", "stands_at_eV": 0.0, "r2SCAN": {"without_the_guest": {"neighbours_ang": "3 N at 2.286, 3 N at 2.297", "bader_charge_e": 1.98}, "neighbours_ang": "6 N at 2.198", "move_off_the_site_ang": 0.02, "bader_charge_e": 1.51, "moment_muB": 2.58}}], "change_in_the_fault's_energy_for_each_percent_of_those_sites_mJ_per_m2": {"about": "It's an estimate for dilute guests spread at random, with no segregation. One part sums the energies on the 3 atomic planes of Zr nearest the fault, and is uncertain by about 0.3, from the reference alone. The other is from the fault's own stress, as each per cent changes the lattice by −0.069%, taken as alike along all axes.", "r2SCAN": 2.6, "its_parts": {"from_the_sites": 6.3, "from_the_lattice": -3.7}}, "relaxation_volume_at_the_reference_from_the_cell's_pressure_r2SCAN_ang3": -5.0, "clean_fault_r2SCAN": {"energy_mJ_per_m2": 43.8, "expansion_along_the_normal_ang": 0.08, "volume_for_each_site_ang3": 12.1}, "perfect_crystal_r2SCAN": {"space_group": "Fm-3m (225)", "unstrained_cell_to_which_the_indices_refer": {"a_ang": 4.586, "b_ang": 4.586, "c_ang": 4.586, "alpha": 90.0, "beta": 90.0, "gamma": 90.0}, "bulk_modulus_at_fixed_shape_and_sites_GPa": 262}, "structures_r2SCAN": {"about": "The atoms are those nearest the guest, in Å from it, with z along the fault's normal.", "cell_ang": [[9.729, 0.0, 0.0], [-4.864, 8.425, 0.0], [0.0, 0.0, 37.212]], "at_a_height_of_0.0_ang": ["Cr 0.000 0.000 0.000", "N -0.341 1.655 -1.381", "N -0.341 1.655 1.381", "N 1.263 -1.123 -1.381", "N 1.263 -1.123 1.381", "N -2.022 -1.168 -1.429", "N -2.022 -1.168 1.429", "Zr 1.286 2.609 0.000", "Zr 2.903 -0.191 0.000", "Zr 1.273 0.735 -2.680", "Zr 1.273 0.735 2.680", "Zr 1.287 -2.999 0.000", "Zr -1.954 2.614 0.000", "Zr -0.365 -2.051 -2.645", "Zr -0.365 -2.051 2.645", "Zr -1.958 0.710 -2.645", "Zr -1.958 0.710 2.645", "Zr -1.987 -2.978 0.000", "Zr -3.573 -0.232 0.000", "N 2.908 1.679 -1.400", "N 2.908 1.679 1.400", "N -0.349 -0.202 -3.978", "N -0.349 -0.202 3.978", "N -0.348 -3.925 -1.390", "N -0.348 -3.925 1.390", "N -3.573 1.661 -1.390", "N -3.573 1.661 1.390"], "at_the_reference": ["Cr 0.000 0.000 0.000", "N -1.558 -0.900 -1.261", "N 0.000 1.799 -1.261", "N 1.558 -0.900 -1.261", "N 1.554 0.897 1.271", "N 0.000 -1.794 1.271", "N -1.554 0.897 1.271", "Zr -1.609 -0.929 2.627", "Zr 0.000 1.857 2.627", "Zr 1.609 -0.929 2.627", "Zr 1.614 0.932 -2.623", "Zr 0.000 -1.864 -2.623", "Zr -1.614 0.932 -2.623", "Zr 1.615 2.798 0.019", "Zr -1.616 -2.798 0.019", "Zr 3.231 0.000 0.019", "Zr 1.616 -2.798 0.019", "Zr -3.231 0.000 0.019", "Zr -1.615 2.798 0.019", "N 0.000 0.000 -3.937", "N 3.239 1.870 -1.308", "N 0.000 -3.740 -1.308", "N -3.239 1.870 -1.308", "N 3.239 -1.870 1.322", "N 0.000 3.741 1.322", "N -3.239 -1.870 1.322", "N 0.000 0.000 3.985"]}, "run_times": ["r²SCAN relaxation of the perfect crystal, in the DFT code (2 atoms): 22 s on 8 vCPUs (AMD EPYC).", "a search of a boundary's structures on the learned potential PET-MAD (28 atoms): 44 s on 16 vCPUs (Intel Xeon).", "r²SCAN relaxation of a fault, with single points of it and of the perfect crystal, in the DFT code (28 atoms): 509 s on 16 vCPUs (AMD EPYC).", "a search of a guest's sites and forms on the learned potential PET-MAD (252 atoms): 88 s on 16 vCPUs (AMD EPYC).", "r²SCAN runs of the wide cell without a guest, in the DFT code, 2 runs (252 atoms): 377 to 936 s each on 16 vCPUs (AMD EPYC, Intel Xeon).", "r²SCAN relaxation and single point of a guest at one site, in the DFT code, 5 runs (252 atoms): 1,346 to 2,120 s each on 32 vCPUs (AMD EPYC).", "r²SCAN relaxation and single point of a guest at one site, in the DFT code, 7 runs (252 atoms): 66 to 486 s each on one H100.", "PBEsol search for the perfect crystal's volume, in the DFT code (2 atoms): 23 s on 8 vCPUs (Intel Xeon).", "PBEsol single points on r²SCAN's structures, in the DFT code, 3 runs (252 atoms): 54 to 214 s each on one H100.", "RPBE search for the perfect crystal's volume, in the DFT code (2 atoms): 23 s on 8 vCPUs (Intel Xeon).", "RPBE single points on r²SCAN's structures, in the DFT code, 3 runs (252 atoms): 54 to 243 s each on one H100."]}